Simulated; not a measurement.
{"reaction": "Ru(chd)(CO)3 + F → Ru(cyclo[CH2CHCHCHCHCH])(CO)3 + HF", "what": "Abstraction in the gas: F takes H from C.", "abbreviations": {"chd": "1,3-cyclohexadiene, C6H8"}, "about": "One reaction of two uncharged molecules in the gas. The first is a precursor for atomic layer or chemical vapour deposition, a fragment of one or the product of its earlier exchanges, and the other a co-reactant, etchant, by-product or radical that it may meet. Such reactions run where doses overlap, and are only analogues of those on a surface. The reaction was listed by rule, so the same pair may react faster in another way, and its molecules may never have been made. Each is taken as a monomer, though some, such as BH3 and many of Al's, dimerise. Formulas show which atoms are joined, and no multiple bonds.", "method": {"program": "PySCF 2.15.1, in Gaussian basis sets with density fitting. Elements beyond Kr have scalar-relativistic core potentials, and lighter ones no relativity.", "search": "The learned potential OrbMol-v2 searched each molecule's shapes, conformers and spins. It sought the path from random guesses with the bonds half made, and by drawing the free molecules together, and followed each saddle down on both sides. Isomers of one complex are taken to interconvert freely.", "structures": "The lowest few forms of each molecule and the lowest path's saddles were relaxed in ωB97X-D3(BJ), in def2-TZVP with def2-SVP on C and H. So were that path's intermediates, and the reactants' complex and the deepest one where the potential binds them by over 34 kJ/mol, in one whole spin. That functional also gave the harmonic vibrations (by finite differences), the dipoles, the Mayer bond orders and the Hirshfeld charges, whose free atoms are spherical, spin-restricted Hartree–Fock ones.", "energies": "Single points on those structures in def2-TZVPD, with no counterpoise correction. ωB97M-V is the main method, and each molecule has the spin that is lowest in it. Open shells are unrestricted, and so is a singlet saddle, pair's complex or molecule with a partly filled d shell, where ωB97X-D3(BJ) finds that lower. Those states were tested for stability only in that functional, from which the others start. The d⁰ molecules of Cr, Ru and Os were tested too, unless a doubt says otherwise, but are taken as open shells only where all four functionals prefer that by 8 kJ/mol or more, since exact exchange favours it. Other singlet molecules are restricted and untested. r²SCAN has no exact exchange, and usually puts barriers too low. Spin–orbit coupling is left out, but for the levels of free O, OH and halogen atoms, which are from separate first-order PBE0 runs in our DFT code.", "thermal_terms": "Ideal gases at 1 bar, of rigid rotors with unscaled harmonic vibrations, each in one conformer. The entropy of modes under about 100 cm⁻¹ is damped by Grimme's formula. All the methods share these terms.", "rates": "Transition-state theory from the free reactants over each saddle, with Eckart's tunnelling. That is in series with their meeting, as hard spheres 5 Å across, and with the products' parting, by detailed balance with such a meeting (or for a single product, with its falling apart at kT/h). They're forward rates, in the limit of high pressure, with any complex in a steady state. An error of 10 kJ/mol changes one eightfold at 300 °C. The shared entropies' error can be tenfold too, and isn't in the spread."}, "known_errors": ["Against measurements on small molecules, ωB97M-V missed three of our five marks. Its reaction enthalpies are off by 7 kJ/mol on average (8%) in 27 cases with no transition metal, which passed, and by 20 (24%) in 14 with one, which missed. Its 16 rates of abstraction are off threefold on average, which passed. Its 12 other rates are off twentyfold, and their changes between like cases by 106%, which missed. The worst are its only two of transition metals: Ti(NMe2)4 with NH3 is ten million times too slow, for no known reason, and Fe(CO)4 with H2, which changes spin, 20,000 times too fast. Its 20 activation energies are off by 7 kJ/mol (42%), which missed. In that order CCSD(T), which lacks that Ti case, is off by 6%, 16%, elevenfold, eightfold and 21%. Four more cases have no calculated rate. Nearly all the rates are of silanes and germanes, and none is of Mo, W, Ru, Rh or Ir, nor of an exchange between centres, a silylation, an addition to an oxo or a transfer of O.", "In 47 random cases with a rate, most of them small, a separate search from other random starts gave one over ten times higher in 1 (2%), by 300,000 times, and over ten times lower in 2.", "DFT refines only the potential's lowest saddle for a stage, unless that fails. "], "molecules": {"Ru(chd)(CO)3": {"spin": "singlet", "reacting_bonds": ["C–H 1.10 Å, order 0.94"], "charges_e": ["Ru +0.28", "C -0.08"], "dipole_D": 2.26, "symmetry_number": 1}, "F": {"spin": "doublet", "dipole_D": 0.0, "symmetry_number": 1}, "Ru(cyclo[CH2CHCHCHCHCH])(CO)3": {"spin": "doublet", "charges_e": ["Ru +0.27"], "dipole_D": 2.91, "symmetry_number": 1}, "HF": {"spin": "singlet", "reacting_bonds": ["F–H 0.93 Å, order 0.97"], "charges_e": ["F -0.22"], "dipole_D": 1.9, "symmetry_number": 1}}, "reaction_enthalpy_at_298_K_kJ_mol": {"ωB97M-V": -195.5, "PW6B95-D3(BJ)": -203.5, "PBE0-D3(BJ)": -196.1, "r²SCAN-D4": -210.1, "range": "14.6 kJ/mol, 7% of their mean size", "signs": "agree"}, "of_which_zero_point_kJ_mol": -12.9, "reaction_entropy_at_298_K_J_mol_K": 36.7, "ωB97M-V_reaction_free_energy_at_1_bar_kJ_mol": {"100 °C": -209.2, "200 °C": -212.9, "300 °C": -216.7, "400 °C": -220.4}, "paths": [{"whole_spin": "doublet", "tries": 80, "path": "The lowest found. A lower one may exist.", "stages": [{"no_barrier": "On the potential the free reactants can fall together into the products' complex with no barrier. ωB97X-D3(BJ) single points at 18 places on that approach, from +2 to -182 kJ/mol over those molecules in their lowest spins, show none over 4 kJ/mol, though one between two of them wouldn't show, and that functional and basis tend to bind more than ωB97M-V does."}], "lowest_complexes_found": [{"what": "the reactants' complex", "enthalpy_over_the_free_reactants_at_298_K_kJ_mol": {"ωB97M-V": -222.4, "PW6B95-D3(BJ)": -222.9, "PBE0-D3(BJ)": -211.4, "r²SCAN-D4": -244.1, "range": "32.7 kJ/mol, 15% of their mean size", "signs": "agree"}, "entropy_at_298_K_J_mol_K": -97.2, "parting": ["C–H 1.10 Å, order 0.92"], "forming": ["F–H 2.37 Å, order 0.00"], "other_bonds_between_the_two": ["Ru–F 1.99 Å, order 0.65"], "charge_on_the_first_reactants_atoms_e": 0.37, "spin_on_them": 0.97}]}], "rates": {"no_saddle": "The methods enter only by the reaction's free energy, so their agreement says nothing of the rate's error.", "°C": [100, 200, 300, 400], "log10_rate_constant_cm3_per_molecule_and_s": {"hard spheres": [-9.3, -9.2, -9.2, -9.2]}, "ωB97M-V_log10_chance_per_collision": [0.0, 0.0, 0.0, 0.0], "ωB97M-V_limited_at_300_°C_by": "the reactants' meeting, so this is only a ceiling, and the need to line up can make the real rate far lower"}, "run_times": ["search over shapes, conformers and spins, with the learned potential OrbMol-v2, 3 runs (2 to 21 atoms): 12 to 137 s each on 4 vCPUs (AMD EPYC).", "ωB97X-D3(BJ) relaxations and vibrations, and single points in four functionals, in PySCF, 2 runs (20 to 21 atoms): 2,688 to 5,405 s each on 16 vCPUs (AMD EPYC).", "ωB97X-D3(BJ) relaxations and vibrations, and single points in four functionals, in PySCF, 2 runs (1 to 2 atoms): 7 to 10 s each on 4 vCPUs (AMD EPYC, Intel Xeon).", "search for a reaction's path, with the learned potential OrbMol-v2 (22 atoms): 1,178 s on 16 vCPUs (AMD EPYC).", "ωB97X-D3(BJ) single points along a path, in PySCF (22 atoms): 2,284 s on 16 vCPUs (AMD EPYC).", "ωB97X-D3(BJ) relaxation of a complex, its vibrations, and single points in four functionals, in PySCF (22 atoms): 5,222 s on 16 vCPUs (AMD EPYC)."]}